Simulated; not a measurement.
{"series": "Selective deposition: HfCpCl₃ [trichloro(cyclopentadienyl)hafnium] on a layer of Hacac [acetylacetone (enol)] on each surface", "what_changes": "the surface", "about": "These values are gathered from the members' own records, and the series may have further members that aren't given here. A pair of members is compared in the methods that have both. The methods disagree on it if two put it in opposite orders, each by more than any stated margin, and it's otherwise too close to tell if one is within that margin. Signs are counted likewise. A percentage is null where the mean size is within the margin. Agreement between methods doesn't show that they're right.", "quantities": [{"quantity": "the whole precursor's adsorption energy on the full layer, in eV", "methods_and_checks": ["Plane-wave PAW DFT on slabs in the DFT code. Learned potentials proposed the structures, r²SCAN+rVV10 converged them, and any other method is a single point on those. Energies have no zero-point terms. Each member has the fastest of its searched reactions, by transition-state theory at 250 °C and 10 Pa, so the sort can change along the series. A product can fall back until its by-product leaves, or until a further step uses it up, which is assumed to take a second. An H atom that splits off an arriving molecule on a metal is assumed not to return. The layer is one packing in a small periodic cell, on an ideal slab, and a missing molecule repeats in every cell. A real layer has a range of gaps, and boundaries and dirt, and can spread aside to make room. A co-reactant can also change it, as by hydrolysing a silane's remaining ligands. So these numbers don't say whether a real film grows. No barrier in a layer has been checked against a measurement. Forty cases on layers were searched again, from another seed and with twice the effort. In r²SCAN+rVV10, 76 bound states moved by 0.06 eV on average (5% of the binding), and three were lower by 0.2 to 0.9 eV. 126 reactions' tops moved by 0.15 eV (13% of their mean distance from the gas's level): 12 were lower by 0.2 to 1.3 eV, and 14 higher by 0.2 to 1.0. So the fastest rate at 250 °C moved over a hundredfold on 17 of 75 faces. Both searches share their potentials and their rules for sites, and can miss the same path. These are calculated steps on ideal slabs, and no forecast of whether or where a film grows, even where the methods agree. A rule that we built on such steps called 22 of 50 published cases of selective deposition rightly (44%), where always saying “no selectivity” gets 25."], "members": [{"member": "amorphous Si₃N₄ with 4.3 NH₂ and 4.3 NH per nm²", "r²SCAN+rVV10": -1.16, "rev-vdW-DF2": -1.0, "optB88-vdW": -1.23, "HSE06-D3(BJ)": -1.17, "ωB97M-V": -1.18}, {"member": "bare Cu(111)", "note": "It binds more strongly beyond a barrier to its entry.", "r²SCAN+rVV10": -0.93, "rev-vdW-DF2": -0.56, "optB88-vdW": -0.81}, {"member": "bare Ru(0001)", "r²SCAN+rVV10": -0.76, "rev-vdW-DF2": -0.64, "optB88-vdW": -0.86}, {"member": "bare W(110)", "r²SCAN+rVV10": -0.57, "rev-vdW-DF2": -0.48, "optB88-vdW": -0.67}]}, {"quantity": "the energy of the fastest reaction's top on the full layer, from the reactants, in eV"}, {"quantity": "the whole precursor's adsorption energy on the layer with one molecule missing, in eV", "methods_and_checks": ["Plane-wave PAW DFT on slabs in the DFT code. Learned potentials proposed the structures, r²SCAN+rVV10 converged them, and any other method is a single point on those. Energies have no zero-point terms. Each member has the fastest of its searched reactions, by transition-state theory at 250 °C and 10 Pa, so the sort can change along the series. A product can fall back until its by-product leaves, or until a further step uses it up, which is assumed to take a second. An H atom that splits off an arriving molecule on a metal is assumed not to return. The layer is one packing in a small periodic cell, on an ideal slab, and a missing molecule repeats in every cell. A real layer has a range of gaps, and boundaries and dirt, and can spread aside to make room. A co-reactant can also change it, as by hydrolysing a silane's remaining ligands. So these numbers don't say whether a real film grows. No barrier in a layer has been checked against a measurement. Forty cases on layers were searched again, from another seed and with twice the effort. In r²SCAN+rVV10, 76 bound states moved by 0.06 eV on average (5% of the binding), and three were lower by 0.2 to 0.9 eV. 126 reactions' tops moved by 0.15 eV (13% of their mean distance from the gas's level): 12 were lower by 0.2 to 1.3 eV, and 14 higher by 0.2 to 1.0. So the fastest rate at 250 °C moved over a hundredfold on 17 of 75 faces. Both searches share their potentials and their rules for sites, and can miss the same path. These are calculated steps on ideal slabs, and no forecast of whether or where a film grows, even where the methods agree. A rule that we built on such steps called 22 of 50 published cases of selective deposition rightly (44%), where always saying “no selectivity” gets 25."], "members": [{"member": "amorphous Si₃N₄ with 4.3 NH₂ and 4.3 NH per nm²", "r²SCAN+rVV10": -1.04, "rev-vdW-DF2": -0.92, "optB88-vdW": -1.14, "HSE06-D3(BJ)": -0.98, "ωB97M-V": -1.07}, {"member": "bare Cu(111)", "r²SCAN+rVV10": -1.12, "rev-vdW-DF2": -0.67}, {"member": "bare Ru(0001)", "r²SCAN+rVV10": -1.38, "rev-vdW-DF2": -1.08, "optB88-vdW": -1.24}, {"member": "bare W(110)", "r²SCAN+rVV10": -2.55, "rev-vdW-DF2": -2.18, "optB88-vdW": -2.14}]}, {"quantity": "the energy of the fastest reaction's top on the layer with one molecule missing, from the reactants, in eV"}]}